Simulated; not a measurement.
{"film": "amorphous In–Ga–Zn oxide (In:Ga:Zn = 4:2:3)", "defect": "an added H₂ molecule", "series": "H₂ molecules in amorphous In–Ga–Zn oxide (In:Ga:Zn = 4:2:3), from site to site", "method": "Plane-wave PAW DFT in our DFT code, at the one k-point (¼, ¼, ¼) and at the film's own fixed lattice. r²SCAN found the structures, with the middle of a smooth cutoff at 330 eV in the searches and then at 540 eV. HSE06, DD-PBE0 and HISS are single points at those structures, at 510 eV. DD-PBE0 has 1/ε∞ = 0.267 of exact exchange, by the film's calculated ε∞, and HISS is a double range-separated hybrid. An even number of electrons was relaxed without spin, and then tested for a lower magnetic state in r²SCAN, but in the hybrids only at saddles with a narrow gap. \"HSE06, relaxed\" is no single point, but has each structure converged again in HSE06. At each charge DFT relaxed starting structures about the site, and for a full shell that stayed there a learned potential proposed more. The lowest form at the site was taken, which needn't be the lowest in the cell. Where hops were searched, it then settled, step by step, into any lower minimum that it reaches with its electrons kept, either over less than 0.2 eV or, if that minimum is no hop away, by a way no higher than its lowest hop. Values are for the settled form unless they say otherwise. Only intact H₂ was searched, and a split pair may lie lower. Its turning is treated as a harmonic vibration, which is crude in a wide void. A hop moves an O or H by over 1.5 Å to another site, or changes what an H is bonded to. It keeps any trapped electrons at every minimum and saddle on its way, and in r²SCAN has a barrier back of at least 0.15 eV. Its barrier is r²SCAN's highest saddle over the start, with no zero-point energy or correction for images. Where it has several, those within 0.1 eV of that one were tested too, and some lower ones, as where its prefactor is large. Its rate adds the waiting time over any of them that lengthens the wait by a quarter or more in some method. An untested one may still be the slowest. A rate is along that one way, and counts no time in any minimum but the start. A hop's end may fall further. A single hop may be undone, so these aren't the activation energies of diffusion. Climbing-image nudged elastic bands (NEBs) ran towards the likeliest neighbouring minima. A saddle was sought at each hump, and any that converged was relaxed down both sides, until saddles, or NEBs with no hump, joined the two ends, or a few rounds had run. The lowest hops found are given, with each sort of end in turn. Rates are from harmonic transition-state theory with quantum modes and no thermal expansion, times Skodje and Truhlar's tunnelling factor for a parabolic barrier. A prefactor is one saddle's rate divided by exp(−barrier/kT), so it includes the zero-point energy, which the barrier leaves out. Every method's rate has r²SCAN's prefactor, in which any other mode within 15 cm⁻¹ of zero counts as 15. The modes are the whole cell's, at the lower cutoff. Structures and charges are r²SCAN's. In, Ga and Zn count as bonded to O within 2.65, 2.35 and 2.5 Å, and to H within 2.45, 2.2 and 2.25. A bond to O is broken or made if it passes that by 0.15 Å on both sides. Coordinates are in Å from the O, the vacant site, the H or the middle of two H.", "film's_making": "The film is modelled by 6 cubic, periodic and stoichiometric cells of 168 atoms, with no surface and no hydrogen of their own. A learned potential cooled each from a melt, at 10 K/ps from 1,900 to 700 K, at no pressure. 2 more of this film's cells were dropped for beginning to crystallise. r²SCAN relaxed the cells to zero pressure, though a cube keeps a shear stress of about 1 GPa, and aged them: it put a vacancy (neutral, and +2) or a proton at each O, or a hydride beside each metal atom, relaxed, undid that and relaxed again, and kept any form that was over 0.04 eV lower with no O–O or metal–metal bond. A wider search can still find lower ones. A sputtered or ALD film isn't made so, and its structure may differ.", "known_errors": "At 34 sites r²SCAN's search was repeated with twice the effort and another seed. Of their 50 lowest barriers, 37 stayed within 0.05 eV. The rest moved by a median of 24%, and three several-fold, mostly as the defect began in another form. At the full cutoff and with opposite finite differences, 12 hops' r²SCAN prefactors moved by 0.08 of a decade (root mean square; 20%), but the harmonic approximation itself wasn't tested. Converged again in cells eight times as large, in r²SCAN at the lower cutoff, 61 barriers moved by 0.10 eV (root mean square; 12% of their mean), and most where the defect rearranges the film widely. Nine more had saddles whose filled level lay over r²SCAN's conduction edge or within 0.3 eV of it, and at least four of those ionised. Even with their electrons kept at the defect, the nine fell by 25% on average (17% in HSE06 at those structures), and two by over 75%. At the same structures, 31 r²SCAN barriers differed in VASP by 0.05 eV (root mean square; 6%). Against the RPA at the same structures, 36 barriers of defects with H were on average 12% lower in r²SCAN, and 7 to 8% in HSE06 and DD-PBE0, while HISS's scattered by 12%. For 24 of bare vacancies, the root mean square difference was 5% in HSE06 and DD-PBE0, 10% in r²SCAN and 14% in HISS.", "lab_check": "We found no measured barrier or rate that is known to be this defect's, so these values are unchecked. Models of films' anneals and transistors' drift that were built on like calculations have missed their tests against measurements.", "cell": {"atoms": "In32 Ga16 Zn24 O96", "side_Å": 13.0, "film's_density_g/cm³": 6.04}, "site": "cell 3, site 128, an O that was chosen beside its cell's widest void", "charges": [{"charge": "0", "start": {"hydrogen_is": "H₂", "hydrogen": [{"nearest_O_Å": 2.401, "other_H_Å": 0.749, "Bader_charge_e": 0.02}, {"nearest_O_Å": 2.342, "other_H_Å": 0.749, "Bader_charge_e": -0.04}]}, "search": "33 relaxations at neighbouring places, 37 NEBs and 37 saddles", "hops": [{"hop": "from H₂ to one H on metal and a hydroxyl", "saddles_on_the_way": 3, "H_moves_Å": [1.31, 1.47], "film's_change": {"furthest_move": "Zn by 1.20 Å", "move_over_0.5_Å": "1 Zn and 1 O", "bonds_broken": "2 In–O and 1 Zn–O", "bonds_made": "1 In–O and 1 Zn–O"}, "saddle": {"its_unstable_mode_moves_most": "H", "hydrogen": [{"nearest_O_Å": 1.29, "next_O_Å": 2.48, "between_those_O_Å": 2.92, "nearest_O's_metals": "Ga at 1.86 Å (4 O), In at 2.23 Å (6 O), In at 2.36 Å (5 O)", "other_H_Å": 0.953, "Bader_charge_e": 0.38}, {"nearest_O_Å": 2.228, "its_metals": "In at 2.16 Å (5 O)", "other_H_Å": 0.953, "Bader_charge_e": -0.41}], "atoms_within_3.5_Å_of_the_moving_H_xyz": "H 0.00 0.00 0.00; H 0.72 0.63 -0.04; O -1.11 -0.64 -0.12; Ga -1.42 0.17 -1.77; O -0.05 0.20 2.47; In 1.35 1.57 1.79; In -2.01 -0.01 1.98; O -0.19 -0.32 -2.98; O 0.68 -2.85 1.00; In -1.26 -2.86 0.06; Zn 0.64 -1.54 2.69; O -1.70 2.04 -1.73; O 3.09 0.89 0.52; O -2.92 1.39 0.88; O -0.18 3.07 1.49; O -0.01 -2.99 -1.69; In 2.76 1.55 -1.46", "imaginary_wavenumber_cm⁻¹": 790}, "end": {"hydrogen_is": "one H on metal and a hydroxyl", "hydrogen": [{"nearest_O_Å": 0.983, "next_O_Å": 1.82, "between_those_O_Å": 2.63, "nearest_O's_metals": "Ga at 1.87 Å (4 O), In at 2.26 Å (6 O), In at 2.61 Å (5 O)", "other_H_Å": 2.136, "Bader_charge_e": 0.61}, {"nearest_O_Å": 2.49, "its_metals": "In at 1.99 Å (4 O), In at 2.02 Å (5 O)", "other_H_Å": 2.136, "Bader_charge_e": -0.47}]}, "end_over_the_start_eV": {"r²SCAN": -0.01, "HSE06": -0.15, "DD-PBE0": -0.16, "HISS": -0.18}, "barrier_eV": {"r²SCAN": 0.49, "HSE06": 0.52, "DD-PBE0": 0.53, "HISS": 0.63, "HSE06, relaxed": 0.52}, "barrier's_range_across_methods": {"eV": 0.14, "percent_of_their_mean": 27}, "zero-point_change_eV": -0.08, "rates": {"100 °C": {"prefactor_THz": 170.0, "log10_of_the_rate_per_second": {"r²SCAN": 7.7, "HSE06": 7.2, "DD-PBE0": 7.1, "HISS": 5.7, "HSE06, relaxed": 7.2}, "range_in_decades": 1.9, "H's_rate_over_D's": 3.1}, "250 °C": {"prefactor_THz": 69.0, "log10_of_the_rate_per_second": {"r²SCAN": 9.2, "HSE06": 8.8, "DD-PBE0": 8.7, "HISS": 7.8, "HSE06, relaxed": 8.8}, "range_in_decades": 1.4, "H's_rate_over_D's": 2.5}, "400 °C": {"prefactor_THz": 41.0, "log10_of_the_rate_per_second": {"r²SCAN": 10.0, "HSE06": 9.7, "DD-PBE0": 9.6, "HISS": 8.9, "HSE06, relaxed": 9.7}, "range_in_decades": 1.1, "H's_rate_over_D's": 2.2}}, "notes": ["At the end, relaxing in HSE06 led to another structure, with a move of 0.5 Å, so that has no value."]}, {"hop": "from H₂ to one H on metal and a hydroxyl", "saddles_on_the_way": 2, "H_moves_Å": [1.0, 1.55], "film's_change": {"furthest_move": "Zn by 1.17 Å", "move_over_0.5_Å": "3 Zn and 3 O", "bonds_broken": "2 In–O and 3 Zn–O", "bonds_made": "1 In–O and 3 Zn–O"}, "saddle": {"its_unstable_mode_moves_most": "H", "hydrogen": [{"nearest_O_Å": 2.209, "its_metals": "In at 2.01 Å (4 O)", "other_H_Å": 0.954, "Bader_charge_e": -0.4}, {"nearest_O_Å": 1.274, "next_O_Å": 2.57, "between_those_O_Å": 3.03, "nearest_O's_metals": "Ga at 1.87 Å (4 O), In at 2.15 Å (6 O), Zn at 2.22 Å (4 O)", "other_H_Å": 0.954, "Bader_charge_e": 0.39}], "atoms_within_3.5_Å_of_the_moving_H_xyz": "H 0.00 0.00 0.00; H 0.39 0.33 0.81; O -0.79 -0.30 -0.96; Ga -2.21 0.14 0.18; In 1.94 1.53 0.39; O 2.10 0.53 -1.38; Zn 0.53 0.54 -2.53; O -2.16 -0.77 1.74; In -0.75 -2.24 -1.88; O 2.17 -1.85 1.00; O -0.78 -2.99 0.14; O -2.44 2.03 0.19; O 0.63 3.09 0.55; O -0.16 2.34 -2.23; Ga 0.84 -3.05 1.10; In 3.07 -1.23 -0.98; O 2.29 0.91 2.42", "imaginary_wavenumber_cm⁻¹": 746}, "end": {"hydrogen_is": "one H on metal and a hydroxyl", "hydrogen": [{"nearest_O_Å": 2.532, "its_metals": "In at 1.82 Å (5 O), In at 2.37 Å (4 O)", "other_H_Å": 2.65, "Bader_charge_e": -0.43}, {"nearest_O_Å": 0.993, "next_O_Å": 1.68, "between_those_O_Å": 2.62, "nearest_O's_metals": "Ga at 1.86 Å (4 O), In at 2.14 Å (6 O)", "other_H_Å": 2.65, "Bader_charge_e": 0.62}]}, "end_over_the_start_eV": {"r²SCAN": -0.24, "HSE06": -0.38, "DD-PBE0": -0.38, "HISS": -0.36, "HSE06, relaxed": -0.38}, "barrier_eV": {"r²SCAN": 0.49, "HSE06": 0.52, "DD-PBE0": 0.53, "HISS": 0.61, "HSE06, relaxed": 0.52}, "barrier's_range_across_methods": {"eV": 0.12, "percent_of_their_mean": 22}, "zero-point_change_eV": -0.05, "rates": {"100 °C": {"prefactor_THz": 45.0, "log10_of_the_rate_per_second": {"r²SCAN": 7.1, "HSE06": 6.6, "DD-PBE0": 6.4, "HISS": 5.5, "HSE06, relaxed": 6.6}, "range_in_decades": 1.6, "H's_rate_over_D's": 2.6}, "250 °C": {"prefactor_THz": 22.0, "log10_of_the_rate_per_second": {"r²SCAN": 8.6, "HSE06": 8.3, "DD-PBE0": 8.2, "HISS": 7.5, "HSE06, relaxed": 8.3}, "range_in_decades": 1.1, "H's_rate_over_D's": 2.3}, "400 °C": {"prefactor_THz": 14.0, "log10_of_the_rate_per_second": {"r²SCAN": 9.5, "HSE06": 9.2, "DD-PBE0": 9.1, "HISS": 8.6, "HSE06, relaxed": 9.2}, "range_in_decades": 0.9, "H's_rate_over_D's": 2.1}}}, {"hop": "H₂ moves to another place", "saddles_on_the_way": 3, "H_moves_Å": [5.22, 5.37], "film's_change": {"furthest_move": "Zn by 1.26 Å", "move_over_0.5_Å": "2 Zn and 1 O", "bonds_broken": "2 Zn–O", "bonds_made": "1 In–O and 1 Zn–O"}, "saddle": {"its_unstable_mode_moves_most": "H", "hydrogen": [{"nearest_O_Å": 1.908, "its_metals": "In at 2.06 Å (5 O), In at 2.23 Å (5 O), In at 2.41 Å (5 O)", "other_H_Å": 0.745, "Bader_charge_e": -0.01}, {"nearest_O_Å": 1.929, "its_metals": "In at 2.13 Å (5 O), In at 2.18 Å (5 O)", "other_H_Å": 0.745, "Bader_charge_e": 0.0}], "atoms_within_3.5_Å_of_the_moving_H_xyz": "H 0.00 0.00 0.00; H -0.31 0.42 0.53; O 0.91 -1.30 1.05; In -1.18 -1.57 0.63; O 0.93 1.87 0.23; In -1.07 1.65 -1.05; O -2.20 -0.06 -0.35; In 2.29 0.25 0.72; O -0.50 -2.23 -1.31; O -0.82 0.55 -2.89; Ga -0.58 -1.35 -2.90; O -1.85 -0.93 2.62", "imaginary_wavenumber_cm⁻¹": 670}, "end": {"hydrogen_is": "H₂", "hydrogen": [{"nearest_O_Å": 2.385, "its_metals": "Zn at 2.10 Å (3 O)", "other_H_Å": 0.754, "Bader_charge_e": 0.03}, {"nearest_O_Å": 2.268, "its_metals": "Zn at 2.22 Å (3 O)", "other_H_Å": 0.754, "Bader_charge_e": -0.04}]}, "end_over_the_start_eV": {"r²SCAN": 0.07, "HSE06": 0.07, "DD-PBE0": 0.07, "HISS": 0.02, "HSE06, relaxed": 0.08}, "barrier_eV": {"r²SCAN": 2.43, "HSE06": 2.45, "DD-PBE0": 2.45, "HISS": 2.49, "HSE06, relaxed": 2.45}, "barrier's_range_across_methods": {"eV": 0.05, "percent_of_their_mean": 2}, "zero-point_change_eV": 0.07, "rates": {"100 °C": {"prefactor_THz": 1.6, "log10_of_the_rate_per_second": {"r²SCAN": -20.7, "HSE06": -20.8, "DD-PBE0": -20.9, "HISS": -21.4, "HSE06, relaxed": -20.8}, "range_in_decades": 0.7, "H's_rate_over_D's": 0.9}, "250 °C": {"prefactor_THz": 2.4, "log10_of_the_rate_per_second": {"r²SCAN": -11.1, "HSE06": -11.2, "DD-PBE0": -11.2, "HISS": -11.6, "HSE06, relaxed": -11.2}, "range_in_decades": 0.5, "H's_rate_over_D's": 1.1}, "400 °C": {"prefactor_THz": 2.8, "log10_of_the_rate_per_second": {"r²SCAN": -5.8, "HSE06": -5.9, "DD-PBE0": -5.9, "HISS": -6.2, "HSE06, relaxed": -5.9}, "range_in_decades": 0.4, "H's_rate_over_D's": 1.2}}}]}], "note_on_the_runs": "A run of rough relaxations has up to four, with the time of all and the steps of the longest.", "run_times": ["rough r²SCAN relaxations of a search, in our DFT code, 9 runs (170 atoms): 146 to 688 s each on 8 vCPUs (AMD EPYC).", "rough r²SCAN bands, with their saddles and descents, in our DFT code, 37 runs (170 atoms): 112 to 3,395 s each on 8 vCPUs (AMD EPYC).", "r²SCAN saddle search and single point, in our DFT code, 3 runs (170 atoms): 234 to 336 s each on 8 vCPUs (AMD EPYC).", "single points in HSE06, DD-PBE0, HISS, with the search for lower states, in our DFT code, 6 runs (170 atoms): 39 to 60 s each on one H200.", "HSE06 saddle search and single point, in our DFT code, 3 runs (170 atoms): 29 to 39 s each on one H200.", "r²SCAN relaxation and single point, in our DFT code, 3 runs (170 atoms): 202 to 322 s each on 8 vCPUs (AMD EPYC).", "HSE06 relaxation and single point, in our DFT code, 3 runs (170 atoms): 29 to 30 s each on one H200.", "the whole cell's rough r²SCAN force constants, by finite differences, in our DFT code, 4 runs (170 atoms): 181 to 210 s each on one H200."]}